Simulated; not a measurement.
{"series": "The slip by 1/2[1 -1 0] on (0 0 1) in C54 crystals", "what_changes": "the crystal", "about": "These values are gathered from the members' own records, and the series may have further members that aren't given here. A pair of members is compared in the methods that have both. The methods disagree on it if two put it in opposite orders, each by more than any stated margin, and it's otherwise too close to tell if one is within that margin. Signs are counted likewise. A percentage is null where the mean size is within the margin. Agreement between methods doesn't show that they're right.", "quantities": [{"quantity": "the highest energy on the straight path, in mJ/m²", "methods_and_checks": ["r²SCAN relaxed a member in the DFT code, with plane waves and PAW, and any other functional is a single point on that structure, scaled to its own volume but for HSE06 and TASK. The energy of slip hasn't been checked against measurements."], "members": [{"member": "TiSi2", "r2SCAN": 1458.0, "PBEsol": 1456.0, "RPBE": 1313.0, "LDA": 1491.0}, {"member": "TiGe2", "r2SCAN": 1189.0, "PBEsol": 1210.0, "RPBE": 1023.0, "LDA": 1266.0}], "agreement": {"margin": 5.0, "all methods": {"on_each_member's_sign": {"agree": 2, "disagree": 0}, "on_each_pair's_order": {"agree": 1, "disagree": 0}}, "PBEsol against r2SCAN": {"on_each_member's_sign": {"agree": 2, "disagree": 0}, "on_each_pair's_order": {"agree": 1, "disagree": 0}, "mean_difference": 9.5, "mean_absolute_difference_as_percent_of_the_mean_size": 0.9, "mean_absolute_difference_in_changes_between_members_as_percent_of_their_mean_size": 8.6}, "RPBE against r2SCAN": {"on_each_member's_sign": {"agree": 2, "disagree": 0}, "on_each_pair's_order": {"agree": 1, "disagree": 0}, "mean_difference": -156.0, "mean_absolute_difference_as_percent_of_the_mean_size": 11.7, "mean_absolute_difference_in_changes_between_members_as_percent_of_their_mean_size": 7.8}, "LDA against r2SCAN": {"on_each_member's_sign": {"agree": 2, "disagree": 0}, "on_each_pair's_order": {"agree": 1, "disagree": 0}, "mean_difference": 55.0, "mean_absolute_difference_as_percent_of_the_mean_size": 4.2, "mean_absolute_difference_in_changes_between_members_as_percent_of_their_mean_size": 16.4}}}, {"quantity": "the highest energy on the path that relaxes sideways, in mJ/m²", "methods_and_checks": ["r²SCAN relaxed a member in the DFT code, with plane waves and PAW, and any other functional is a single point on that structure, scaled to its own volume but for HSE06 and TASK. The energy of slip hasn't been checked against measurements."], "members": [{"member": "TiSi2", "r2SCAN": 1318.0, "PBEsol": 1293.0, "RPBE": 1188.0, "LDA": 1327.0}, {"member": "TiGe2", "r2SCAN": 1140.0, "PBEsol": 1147.0, "RPBE": 973.0, "LDA": 1206.0}], "agreement": {"margin": 5.0, "all methods": {"on_each_member's_sign": {"agree": 2, "disagree": 0}, "on_each_pair's_order": {"agree": 1, "disagree": 0}}, "PBEsol against r2SCAN": {"on_each_member's_sign": {"agree": 2, "disagree": 0}, "on_each_pair's_order": {"agree": 1, "disagree": 0}, "mean_difference": -9.0, "mean_absolute_difference_as_percent_of_the_mean_size": 1.3, "mean_absolute_difference_in_changes_between_members_as_percent_of_their_mean_size": 18.0}, "RPBE against r2SCAN": {"on_each_member's_sign": {"agree": 2, "disagree": 0}, "on_each_pair's_order": {"agree": 1, "disagree": 0}, "mean_difference": -148.0, "mean_absolute_difference_as_percent_of_the_mean_size": 12.1, "mean_absolute_difference_in_changes_between_members_as_percent_of_their_mean_size": 20.8}, "LDA against r2SCAN": {"on_each_member's_sign": {"agree": 2, "disagree": 0}, "on_each_pair's_order": {"agree": 1, "disagree": 0}, "mean_difference": 37.5, "mean_absolute_difference_as_percent_of_the_mean_size": 3.1, "mean_absolute_difference_in_changes_between_members_as_percent_of_their_mean_size": 32.0}}}]}